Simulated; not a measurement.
{"formula": "Na4Ca2TiAs4", "space_group": "Cc", "property": "Bader charges", "method": {"name": "r²SCAN+rVV10, with Bader's analysis of the density", "program": "our DFT code", "known_error": "In our tests on over 100 crystals, our DFT code's and VASP's mean charges of an element differed by 0.01 e in the median, and by about 0.3 e at most, in perchlorates, where our DFT code's match a calculation with all the electrons."}, "notes": ["A Bader charge is not an oxidation state: in a salt it's usually smaller, and in an alloy it also counts how the atoms share the space.", "Our own script averages the atoms' charges, and gives any maximum of the density on a bond between two like atoms of a non-metal or metalloid to those atoms.", "The remaining notes are on the crystal's structure and ground state.", "The gap in r²SCAN+rVV10 is typically 20 to 30% too narrow, by our tests."], "values": {"mean_charges_e": {"Na": 0.81, "Ca": 1.42, "Ti": 1.43, "As": -1.88}, "mean_basin_volumes_Å3": {"Na": 10.8, "Ca": 15.2, "Ti": 11.5, "As": 47.6}}, "structure": {"cell": {"a": 9.367, "b": 16.24, "c": 7.273, "beta": 92.02}, "sites": [["Na", "4a", 0, 0.0705, 0], ["Na", "4a", 0.0931, 0.4274, 0.548], ["Na", "4a", 0.0894, 0.2329, 0.6922], ["Na", "4a", 0.2997, 0.3593, 0.0231], ["Ca", "4a", 0.2908, 0.0268, 0.6911], ["Ca", "4a", 0.5004, 0.2358, 0.6993], ["Ti", "4a", 0.2982, 0.1668, 0.3056], ["As", "4a", 0.0052, 0.4081, 0.9343], ["As", "4a", 0.0812, 0.0934, 0.3973], ["As", "4a", 0.2905, 0.3079, 0.4139], ["As", "4a", 0.2997, 0.1614, 0.9677]], "relaxed_in": "r²SCAN+rVV10", "starting_structure": "a guess, made by putting other elements into another crystal's structure, and relaxing or resizing it with learned potentials"}, "ground_state": {"method": "r²SCAN+rVV10", "program": "our DFT code", "energy_above_hull_meV_per_atom": 0, "magnetic_order": "none"}, "run_times": {"this_property": ["Our DFT code, r²SCAN+rVV10 single point with Bader charges (22 atoms, 80 k-points): 69 s on 16 vCPUs (Intel Xeon)."]}}